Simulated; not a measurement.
{"material": "P4₂/mnm MgF₂(101) on I4₁/a BaMoO₄(101)", "family": "junctions of semiconductors and insulators", "design": {"substrate": "BaMoO4", "film": "MgF2", "fit": 1}, "method": "One abrupt interface between two stoichiometric slabs in vacuum, at 0 K, with the film strained to the substrate. Indices are on the axes of each space group's standard setting. Each crystal was relaxed beforehand in r²SCAN+rVV10 in VASP. The learned potential PET-MAD ranked its faces and endings, and with D3 chose the arrangement, and but for magnetic metals and some other magnets set the film's thinning and inner displacements and each slab's far face, which DFT holds as they are. r²SCAN+rVV10 in our DFT code (PAW, 480 eV, dipole correction) relaxed up to 6 Å on each side of the interface, and the same atoms of each slab alone, for up to three pairs of endings. The values are those of the pair with the highest work of separation less the cost of its two cuts, which is the potential's less what the bare slabs gain in DFT. Band edges are those of the unstrained bulk crystals in HSE06, plus any spin–orbit shift from r²SCAN in VASP, lined up by the atoms' potentials in each slab's middle, and followed to the interface along any field there.", "check_against_measurements": {"summary": "The valence offsets were compared with published measurements on 103 pairs, whatever face was measured, and the conduction offsets on 40, many of them derived from measured gaps. They were 0.91 and 0.93 eV off (root mean square). Half of the valence offsets were within 0.38 eV, but 19 missed by over 1 eV, and the worst by 3.9 eV. Sorted afterwards, those with a face that is said to be made neutral by a partly filled plane, or with a warning of a field, did no better than predicting no change, and those with a gap of over 6 eV were about 1.2 eV off. The work and the dipole are unchecked. About a fifth of the library was added after this comparison: most of its magnets, ordered alloys and semimetals, every crystal of over 24 atoms, and those with Pr, Nd or a noble gas.", "properties": {"valence offset": {"bar": "missed, with a mean error in a change of 0.92 eV, against a bar of 0.35 and 1.76 for predicting no change", "least_change_taken_as_resolved": "0.95 eV"}, "conduction offset": {"bar": "missed, with a mean error in a change of 0.70 eV, against a bar of 0.35 and 1.42 for predicting no change", "least_change_taken_as_resolved": "0.95 eV"}}}, "known_limit": "Our DFT code often warns that a k-mesh, which is shifted off Γ, lacks the crystal's symmetry. For 107 bulk crystals with that warning, the HSE06 gaps were within 0.1 eV of VASP's. Its effect on the slabs is untested.", "warnings": ["Nothing tests how far the two crystals would react in time, or whether this interface could be grown. Other faces, endings or oxygen contents can give very different values."], "substrate": {"formula": "BaMoO4", "space_group": "I4_1/a", "lattice_lengths_A": [5.588, 5.588, 12.626], "face": "(101)", "cells_in_the_ending": 1, "outer_planes_before_relaxing": "BaO, O at 0.5 Å, O at 1.0 Å, MoO at 1.4 Å", "on_the_relaxed_bare_face": "each element's outermost atom lies at a depth of 0.0 Å for O, 0.1 Å for Ba and 1.1 Å for Mo", "hse06_gap_eV": 5.52, "r2scan_rvv10_gap_without_spin_orbit_coupling_eV": 4.45, "spin_orbit_coupling_included": true, "bare_ionisation_energy_eV": 6.62, "bare_electron_affinity_eV": 1.1}, "film": {"formula": "MgF2", "space_group": "P4_2/mnm", "lattice_lengths_A": [4.586, 4.586, 3.027], "face": "(101)", "cells_in_the_ending": 1, "outer_planes_before_relaxing": "F₂, Mg₂ at 0.8 Å, F₂ at 1.5 Å, F₂ at 2.5 Å", "on_the_relaxed_bare_face": "each element's outermost atom lies at a depth of 0.0 Å for F and 0.8 Å for Mg", "note": "The lattice lengths are the unstrained crystal's, and the bare levels the strained film's.", "hse06_gap_eV": 9.63, "r2scan_rvv10_gap_without_spin_orbit_coupling_eV": 8.14, "spin_orbit_coupling_included": false, "bare_ionisation_energy_eV": 10.59, "bare_electron_affinity_eV": 0.95}, "fit": "3 cells of MgF₂(101) on 2 of BaMoO₄(101), with [10-1] along [010], in 77.2 Å² and 240 atoms; the film is strained by +1.7% and +0.4% in the plane and −0.6% along its normal", "values": {"valence_offset_eV": -1.59, "conduction_offset_eV": 2.52, "work_of_separation_J_per_m2": 0.61, "shortest_distance_across_A": 2.13, "interface_dipole_eV": 2.38, "alignment": "straddling (type I), with the lower conduction edge in BaMoO₄ and the higher valence edge in BaMoO₄"}, "standard_errors": {}, "definitions": {"valence_offset_eV": "The film's valence edge less the substrate's.", "conduction_offset_eV": "The film's conduction edge less the substrate's.", "work_of_separation_J_per_m2": "The energy to part the interface into two relaxed slabs, with the film still strained.", "shortest_distance_across_A": "The shortest distance between an atom of the substrate and one of the film.", "interface_dipole_eV": "How far joining raises the film's levels against the substrate's, from where a common vacuum level puts them."}, "search": ["the learned potential PET-MAD, with D3's dispersion, relaxed 32 placings, and has a work of separation of 0.64 J/m² for this one", "BaMoO₄ ends, before relaxing and in one cell of its face, in BaO, O at 0.5 Å, O at 1.0 Å, MoO at 1.4 Å", "MgF₂ ends, before relaxing and in one cell of its face, in F₂, Mg₂ at 0.8 Å, F₂ at 1.5 Å, F₂ at 2.5 Å"], "other_endings": [], "bonding": "shortest distance across 2.13 Å (Mg–O, the film's atom first); contacts within 1.17 times their covalent radii and 0.7 Å of both atoms' shortest: Mg–O 3.9 per nm² at 2.13–2.26 Å, F–Ba 5.2 per nm² at 2.56–2.68 Å", "structure": {"cell_A": [[5.588, 0.0, 0.0], [0.0, 13.807, 0.0], [0.0, 0.0, 53.76]], "symbols": "Ba O O O Mo O O Mo O O O Ba Ba O O O Mo O O Mo O O O Ba Ba O O O Mo O O Mo O O O Ba Ba O O O Mo O O Mo O O O Ba Ba O O O Mo O O Mo O O O Ba Ba O O O Mo O O Mo O O O Ba Ba O O O Mo O O Mo O O O Ba Ba O O O Mo O O Mo O O O Ba F F Mg Mg F F F F Mg Mg F F F F Mg Mg F F F F Mg Mg F F F F Mg Mg F F F F Mg Mg F F F F Mg Mg F F F F Mg Mg F F F F Mg Mg F F F F Mg Mg F F F F Mg Mg F F F F Mg Mg F F F F Mg Mg F F F F Mg Mg F F F F Mg Mg F F F F Mg Mg F F F F Mg Mg F F F F Mg Mg F F F F Mg Mg F F F F Mg Mg F F F F Mg Mg F F F F Mg Mg F F F F Mg Mg F F F F Mg Mg F F", "substrate_atoms": 96, "positions_from_the_learned_potential_A": [[2.87, 1.94, 7.16], [1.74, 6.78, 7.04], [3.39, 4.45, 7.34], [0.62, 3.23, 7.91], [2.85, 5.93, 8.11], [1.46, 0.1, 8.37], [4.24, 1.82, 9.36], [0.0, 2.98, 9.53], [2.1, 5.57, 9.69], [4.93, 4.43, 10.3], [1.33, 2.36, 10.54], [2.8, 0.08, 10.8], [2.79, 4.14, 12.07], [4.29, 1.88, 12.32], [3.49, 6.72, 12.56], [0.69, 5.65, 13.04], [0.0, 1.25, 13.35], [1.3, 2.44, 13.58], [4.29, 4.08, 14.4], [0.0, 5.27, 14.63], [4.9, 0.87, 14.94], [4.9, 6.7, 15.41], [1.3, 4.64, 15.66], [2.79, 2.38, 15.91], [2.79, 6.4, 17.18], [4.29, 4.14, 17.43], [0.69, 2.08, 17.68], [3.49, 1.01, 18.15], [0.0, 3.51, 18.46], [1.3, 4.7, 18.69], [4.29, 6.34, 19.51], [2.79, 0.62, 19.74], [4.9, 3.13, 20.05], [2.1, 2.06, 20.52], [1.3, 6.9, 20.77], [2.79, 4.64, 21.02], [0.04, 1.82, 22.32], [4.07, 6.38, 22.63], [0.62, 4.38, 22.62], [3.49, 3.34, 23.63], [5.54, 5.79, 23.46], [4.01, 0.2, 23.59], [1.72, 1.39, 24.71], [2.96, 2.58, 25.15], [5.14, 5.42, 25.11], [2.16, 3.75, 26.2], [4.35, 2.0, 26.09], [5.51, 13.39, 25.69], [0.08, 8.84, 7.16], [4.53, 13.68, 7.04], [0.6, 11.35, 7.34], [3.41, 10.13, 7.91], [0.05, 12.84, 8.11], [4.26, 7.01, 8.37], [1.45, 8.73, 9.36], [2.79, 9.88, 9.53], [4.89, 12.48, 9.69], [2.14, 11.34, 10.3], [4.12, 9.27, 10.54], [0.01, 6.99, 10.8], [0.0, 11.04, 12.07], [1.5, 8.78, 12.32], [0.69, 13.62, 12.56], [3.49, 12.55, 13.04], [2.79, 8.15, 13.35], [4.09, 9.34, 13.58], [1.5, 10.98, 14.4], [2.79, 12.17, 14.63], [2.1, 7.77, 14.94], [2.1, 13.6, 15.41], [4.09, 11.54, 15.66], [0.0, 9.28, 15.91], [0.0, 13.3, 17.18], [1.5, 11.04, 17.43], [3.49, 8.98, 17.68], [0.69, 7.91, 18.15], [2.79, 10.41, 18.46], [4.09, 11.6, 18.69], [1.5, 13.24, 19.51], [0.0, 7.53, 19.74], [2.1, 10.03, 20.05], [4.9, 8.96, 20.52], [4.09, 13.8, 20.77], [0.0, 11.55, 21.02], [2.79, 8.74, 22.36], [1.23, 13.21, 22.73], [3.45, 11.34, 22.7], [0.78, 10.02, 23.78], [2.76, 12.74, 23.54], [1.23, 7.0, 23.59], [4.18, 8.51, 24.77], [0.01, 9.46, 25.27], [2.44, 12.35, 25.2], [5.08, 10.91, 26.17], [1.09, 8.45, 26.25], [2.68, 6.4, 25.75], [5.51, 3.12, 46.72], [2.72, 2.7, 46.72], [4.25, 1.89, 45.95], [1.45, 3.92, 45.94], [3.1, 4.97, 45.28], [0.31, 5.45, 45.28], [1.59, 3.14, 44.16], [4.38, 2.67, 44.16], [0.4, 1.74, 43.46], [3.2, 4.08, 43.46], [4.81, 4.96, 42.71], [2.02, 5.46, 42.71], [3.27, 3.15, 41.69], [0.48, 2.67, 41.69], [2.09, 1.76, 40.94], [4.88, 4.06, 40.94], [0.9, 4.97, 40.18], [3.7, 5.45, 40.19], [4.96, 3.15, 39.18], [2.17, 2.67, 39.18], [3.78, 1.76, 38.43], [0.99, 4.06, 38.43], [2.6, 4.97, 37.67], [5.39, 5.45, 37.68], [1.07, 3.15, 36.67], [3.87, 2.67, 36.67], [5.48, 1.76, 35.92], [2.68, 4.06, 35.92], [4.29, 4.97, 35.16], [1.5, 5.45, 35.17], [2.77, 3.15, 34.16], [5.56, 2.67, 34.16], [1.58, 1.76, 33.41], [4.38, 4.06, 33.41], [0.43, 4.92, 32.67], [3.2, 5.46, 32.67], [4.44, 3.17, 31.62], [1.65, 2.63, 31.61], [3.29, 1.78, 30.86], [0.5, 4.02, 30.87], [2.13, 4.89, 30.15], [4.92, 5.48, 30.27], [0.51, 3.22, 28.97], [3.31, 2.62, 28.99], [4.96, 1.73, 28.24], [2.21, 4.13, 28.28], [3.84, 5.12, 27.74], [1.1, 5.68, 27.76], [5.51, 7.72, 46.72], [2.72, 7.3, 46.72], [4.25, 6.49, 45.95], [1.45, 8.53, 45.94], [3.1, 9.57, 45.28], [0.31, 10.05, 45.28], [1.59, 7.75, 44.16], [4.38, 7.27, 44.16], [0.4, 6.34, 43.46], [3.2, 8.68, 43.46], [4.81, 9.57, 42.71], [2.02, 10.06, 42.71], [3.27, 7.75, 41.69], [0.48, 7.27, 41.69], [2.09, 6.36, 40.94], [4.88, 8.66, 40.94], [0.9, 9.57, 40.18], [3.7, 10.05, 40.19], [4.96, 7.75, 39.18], [2.17, 7.27, 39.18], [3.78, 6.36, 38.43], [0.99, 8.66, 38.43], [2.6, 9.57, 37.67], [5.39, 10.05, 37.68], [1.07, 7.75, 36.67], [3.87, 7.27, 36.67], [5.48, 6.36, 35.92], [2.68, 8.66, 35.92], [4.29, 9.57, 35.16], [1.5, 10.05, 35.17], [2.77, 7.75, 34.16], [5.56, 7.27, 34.16], [1.58, 6.36, 33.41], [4.38, 8.66, 33.41], [0.42, 9.55, 32.7], [3.23, 10.09, 32.7], [4.43, 7.78, 31.64], [1.61, 7.21, 31.64], [3.24, 6.36, 30.9], [0.49, 8.68, 30.93], [2.19, 9.46, 30.31], [4.94, 10.1, 30.21], [0.54, 7.87, 29.13], [3.3, 7.21, 29.1], [5.08, 6.34, 28.56], [2.19, 8.8, 28.43], [3.9, 9.23, 27.73], [1.23, 10.35, 28.03], [5.51, 12.32, 46.72], [2.72, 11.91, 46.72], [4.25, 11.1, 45.95], [1.45, 13.13, 45.94], [3.1, 0.37, 45.28], [0.31, 0.84, 45.28], [1.59, 12.35, 44.16], [4.38, 11.88, 44.16], [0.4, 10.94, 43.46], [3.2, 13.28, 43.46], [4.81, 0.36, 42.71], [2.02, 0.85, 42.71], [3.27, 12.35, 41.69], [0.48, 11.87, 41.69], [2.09, 10.96, 40.94], [4.88, 13.26, 40.94], [0.9, 0.37, 40.18], [3.7, 0.85, 40.19], [4.96, 12.35, 39.18], [2.17, 11.87, 39.18], [3.78, 10.96, 38.43], [0.99, 13.26, 38.43], [2.6, 0.37, 37.67], [5.39, 0.85, 37.68], [1.07, 12.35, 36.67], [3.87, 11.87, 36.67], [5.48, 10.96, 35.92], [2.68, 13.26, 35.92], [4.29, 0.37, 35.16], [1.5, 0.85, 35.17], [2.77, 12.35, 34.16], [5.56, 11.87, 34.16], [1.58, 10.96, 33.41], [4.38, 13.26, 33.41], [0.41, 0.35, 32.65], [3.22, 0.88, 32.66], [4.41, 12.41, 31.62], [1.63, 11.84, 31.62], [3.29, 10.95, 30.9], [0.44, 13.28, 30.87], [2.13, 0.32, 30.22], [4.94, 0.95, 30.12], [0.47, 12.47, 29.05], [3.34, 11.72, 29.06], [5.0, 10.76, 28.33], [2.24, 13.25, 28.51], [3.87, 0.12, 27.78], [1.05, 0.79, 27.66]], "relaxed_positions_A": [[2.87, 1.94, 7.16], [1.74, 6.78, 7.04], [3.39, 4.45, 7.34], [0.62, 3.23, 7.91], [2.85, 5.93, 8.11], [1.46, 0.1, 8.37], [4.24, 1.82, 9.36], [0.0, 2.98, 9.53], [2.1, 5.57, 9.69], [4.93, 4.43, 10.3], [1.33, 2.36, 10.54], [2.8, 0.08, 10.8], [2.79, 4.14, 12.07], [4.29, 1.88, 12.32], [3.49, 6.72, 12.56], [0.69, 5.65, 13.04], [0.0, 1.25, 13.35], [1.3, 2.44, 13.58], [4.29, 4.08, 14.4], [0.0, 5.27, 14.63], [4.9, 0.87, 14.94], [4.9, 6.7, 15.41], [1.3, 4.64, 15.66], [2.79, 2.38, 15.91], [2.79, 6.4, 17.18], [4.29, 4.14, 17.43], [0.69, 2.08, 17.68], [3.49, 1.01, 18.15], [0.0, 3.51, 18.46], [1.3, 4.7, 18.69], [4.29, 6.34, 19.51], [2.79, 0.62, 19.74], [4.9, 3.13, 20.05], [2.1, 2.06, 20.52], [1.3, 6.9, 20.77], [2.79, 4.64, 21.02], [0.05, 1.82, 22.33], [4.08, 6.39, 22.61], [0.63, 4.37, 22.61], [3.49, 3.34, 23.58], [5.54, 5.79, 23.44], [4.02, 0.2, 23.59], [1.73, 1.4, 24.69], [2.96, 2.6, 25.11], [5.14, 5.41, 25.09], [2.16, 3.78, 26.15], [4.36, 2.02, 26.05], [5.52, 13.4, 25.67], [0.08, 8.84, 7.16], [4.53, 13.68, 7.04], [0.6, 11.35, 7.34], [3.41, 10.13, 7.91], [0.05, 12.84, 8.11], [4.26, 7.01, 8.37], [1.45, 8.73, 9.36], [2.79, 9.88, 9.53], [4.89, 12.48, 9.69], [2.14, 11.34, 10.3], [4.12, 9.27, 10.54], [0.01, 6.99, 10.8], [0.0, 11.04, 12.07], [1.5, 8.78, 12.32], [0.69, 13.62, 12.56], [3.49, 12.55, 13.04], [2.79, 8.15, 13.35], [4.09, 9.34, 13.58], [1.5, 10.98, 14.4], [2.79, 12.17, 14.63], [2.1, 7.77, 14.94], [2.1, 13.6, 15.41], [4.09, 11.54, 15.66], [0.0, 9.28, 15.91], [0.0, 13.3, 17.18], [1.5, 11.04, 17.43], [3.49, 8.98, 17.68], [0.69, 7.91, 18.15], [2.79, 10.41, 18.46], [4.09, 11.6, 18.69], [1.5, 13.24, 19.51], [0.0, 7.53, 19.74], [2.1, 10.03, 20.05], [4.9, 8.96, 20.52], [4.09, 13.8, 20.77], [0.0, 11.55, 21.02], [2.79, 8.74, 22.35], [1.25, 13.21, 22.71], [3.46, 11.34, 22.71], [0.74, 10.03, 23.72], [2.76, 12.75, 23.53], [1.24, 7.0, 23.58], [4.15, 8.52, 24.74], [-0.02, 9.47, 25.22], [2.44, 12.35, 25.2], [5.08, 10.92, 26.14], [1.07, 8.46, 26.19], [2.69, 6.43, 25.73], [5.5, 3.12, 46.71], [2.71, 2.7, 46.7], [4.24, 1.89, 45.93], [1.45, 3.92, 45.93], [3.09, 4.97, 45.27], [0.3, 5.45, 45.27], [1.58, 3.14, 44.15], [4.38, 2.67, 44.15], [0.4, 1.74, 43.45], [3.19, 4.08, 43.45], [4.8, 4.96, 42.69], [2.01, 5.46, 42.69], [3.26, 3.15, 41.68], [0.47, 2.67, 41.68], [2.08, 1.76, 40.92], [4.87, 4.06, 40.92], [0.9, 4.97, 40.17], [3.69, 5.45, 40.17], [4.96, 3.15, 39.17], [2.17, 2.67, 39.17], [3.78, 1.76, 38.41], [0.98, 4.06, 38.41], [2.59, 4.97, 37.66], [5.38, 5.45, 37.66], [1.06, 3.15, 36.66], [3.86, 2.67, 36.66], [5.47, 1.76, 35.9], [2.68, 4.06, 35.9], [4.29, 4.97, 35.15], [1.49, 5.45, 35.15], [2.76, 3.15, 34.15], [5.56, 2.67, 34.15], [1.58, 1.76, 33.39], [4.37, 4.06, 33.39], [0.42, 4.92, 32.64], [3.19, 5.46, 32.65], [4.44, 3.17, 31.6], [1.65, 2.63, 31.59], [3.29, 1.78, 30.84], [0.49, 4.02, 30.84], [2.12, 4.89, 30.11], [4.92, 5.49, 30.23], [0.51, 3.22, 28.93], [3.3, 2.62, 28.95], [4.95, 1.74, 28.21], [2.2, 4.13, 28.25], [3.85, 5.13, 27.71], [1.1, 5.7, 27.72], [5.5, 7.72, 46.71], [2.71, 7.3, 46.7], [4.24, 6.49, 45.93], [1.45, 8.53, 45.93], [3.09, 9.57, 45.27], [0.3, 10.05, 45.27], [1.58, 7.75, 44.15], [4.38, 7.27, 44.15], [0.4, 6.34, 43.45], [3.19, 8.68, 43.45], [4.8, 9.57, 42.69], [2.01, 10.06, 42.69], [3.26, 7.75, 41.68], [0.47, 7.27, 41.68], [2.08, 6.36, 40.92], [4.87, 8.66, 40.92], [0.9, 9.57, 40.17], [3.69, 10.05, 40.17], [4.96, 7.75, 39.17], [2.17, 7.27, 39.17], [3.78, 6.36, 38.41], [0.98, 8.66, 38.41], [2.59, 9.57, 37.66], [5.38, 10.05, 37.66], [1.06, 7.75, 36.66], [3.86, 7.27, 36.66], [5.47, 6.36, 35.9], [2.68, 8.66, 35.9], [4.29, 9.57, 35.15], [1.49, 10.05, 35.15], [2.76, 7.75, 34.15], [5.56, 7.27, 34.15], [1.58, 6.36, 33.39], [4.37, 8.66, 33.39], [0.41, 9.55, 32.67], [3.22, 10.1, 32.68], [4.43, 7.77, 31.62], [1.61, 7.21, 31.62], [3.24, 6.35, 30.88], [0.49, 8.68, 30.92], [2.19, 9.46, 30.29], [4.94, 10.09, 30.18], [0.55, 7.87, 29.11], [3.3, 7.21, 29.08], [5.08, 6.35, 28.53], [2.21, 8.81, 28.43], [3.92, 9.22, 27.69], [1.26, 10.36, 28.0], [5.5, 12.32, 46.71], [2.71, 11.91, 46.7], [4.24, 11.1, 45.93], [1.45, 13.13, 45.93], [3.09, 0.37, 45.27], [0.3, 0.84, 45.27], [1.58, 12.35, 44.15], [4.38, 11.88, 44.15], [0.4, 10.94, 43.45], [3.19, 13.28, 43.45], [4.8, 0.36, 42.69], [2.01, 0.85, 42.69], [3.26, 12.35, 41.68], [0.47, 11.87, 41.68], [2.08, 10.96, 40.92], [4.87, 13.26, 40.92], [0.9, 0.37, 40.17], [3.69, 0.85, 40.17], [4.96, 12.35, 39.17], [2.17, 11.87, 39.17], [3.78, 10.96, 38.41], [0.98, 13.26, 38.41], [2.59, 0.37, 37.66], [5.38, 0.85, 37.66], [1.06, 12.35, 36.66], [3.86, 11.87, 36.66], [5.47, 10.96, 35.9], [2.68, 13.26, 35.9], [4.29, 0.37, 35.15], [1.49, 0.85, 35.15], [2.76, 12.35, 34.15], [5.56, 11.87, 34.15], [1.58, 10.96, 33.39], [4.37, 13.26, 33.39], [0.4, 0.36, 32.63], [3.21, 0.88, 32.64], [4.42, 12.4, 31.6], [1.63, 11.85, 31.59], [3.29, 10.96, 30.89], [0.44, 13.28, 30.84], [2.13, 0.32, 30.18], [4.92, 0.95, 30.09], [0.47, 12.47, 29.01], [3.35, 11.72, 29.04], [5.01, 10.76, 28.3], [2.25, 13.24, 28.47], [3.87, 0.12, 27.71], [1.05, 0.8, 27.64]], "largest_force_eV_per_A": 0.055}, "run_times": ["structure search with the learned potential PET-MAD and D3 (240 atoms): 615 s on 16 vCPUs (Intel Xeon).", "r²SCAN+rVV10 potentials and edges of a bulk crystal in our DFT code, 2 runs (6 to 12 atoms): 3 to 6 s each on 16 vCPUs (AMD EPYC).", "HSE06 band edges of a bulk crystal in our DFT code, 2 runs (6 to 12 atoms): 5 to 9 s each on 16 vCPUs (AMD EPYC, Intel Xeon).", "r²SCAN+rVV10 relaxation of a slab in our DFT code, 3 runs (96 to 240 atoms): 243 to 2,662 s each on 16 vCPUs (AMD EPYC, Intel Xeon).", "r²SCAN+rVV10 single point of a slab in our DFT code, 3 runs (96 to 240 atoms): 135 to 1,039 s each on 16 vCPUs (Intel Xeon)."]}